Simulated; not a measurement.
{"property": "nucleation of a metal on a surface: a small cluster, flat against heaped", "metal": "Sb", "atoms": 4, "substrate": "monolayer 1T-PtSe₂", "series": ["Sb clusters on monolayer 1T-PtSe₂, by the number of atoms", "Clusters of 4 atoms on monolayer 1T-PtSe₂, by the metal", "Clusters of 4 Sb atoms, by the substrate"], "slab": "It's one free-standing layer. Its cell has 48 atoms.", "method": "Plane-wave PAW DFT in our DFT code, with a dipole correction, a 2×2 k-mesh and 0.03 eV of Gaussian smearing, from which the energies are extrapolated to none. r²SCAN+rVV10 (cutoff 570 eV) chose the structures. PBEsol (420 eV) and rev-vdW-DF2 (420 eV) relaxed those again wherever they give a value, with no wider search. Each of these has its own lattice constant. HSE06+D3(BJ) (420 eV) gives single points on r²SCAN+rVV10's structures. r²SCAN+rVV10 in VASP (600 eV) gives single points on r²SCAN+rVV10's structures, for which two starts of the spins were tried. In our DFT code each final energy had a search for lower electronic states with collinear spins, which doesn't try every magnetic order. There is no spin–orbit, zero-point or thermal term, and no vibrations were calculated. The free atom is in each method's lowest state, which needn't be the real atom's.", "search": "The learned potentials PET-MAD-S v1.6.0 and PET-OMat-S v1.0.0 (with D3) and a third one relaxed 450 random, grown and altered starts, and any that split or came within 4.3 Å of its periodic image was dropped. r²SCAN+rVV10 at 450 eV on a 1×1 k-mesh shifted off Γ began to relax 15 of their low structures, and went on with 7, of which 3 had the full settings. A potential also chose some of the relaxations' steps, but every structure here ends on DFT's own forces (at most 0.06 eV/Å, or 0.08 in the other relaxed methods).", "definitions": "A cluster is heaped if an atom sits on top of others, or stands over 1.2 Å above one and clearly further from the slab, so an upright one counts. Any other is called flat, and can be tilted, puckered or even three-dimensional. Either may be a saddle. One under which a bond of the slab has parted counts apart, as reacted. Reactions, alloying and defects weren't searched for. But for their difference, the energies are of the lower of flat and heaped, and a positive binding is a gain.", "known_errors": "This method missed our own marks against measurements. In r²SCAN+rVV10, dimers' binding on metals had a median error of 47% (0.09 eV; always guessing the measured median gives 34%), too strong in 6 of 14, with the right sign in 10 of 11 changes over 0.1 eV. Lone atoms' binding, nearly all on metals, had a median error of 26% (0.53 eV; always guessing the measured median gives 15%), too strong in 21 of 26, with the right sign in 48 of 62 changes over 0.1 eV. Whether the flat cluster of six is the lower gave the observed wetting in 50 of 59 pairs, and wrongly said 'wets' in 9 and 'does not wet' in 0, while guessing that metals alone are wetted gets 50. No nitride, silica or passivated face was among these. A search of twice the effort from another seed, on 25 random pairs of this sort, ended over 0.1 eV lower for 8 of 129 structures and as much higher for 1 (by at most 1.2 eV, or 11% of that one's binding against free atoms). It found 6 forms that the first hadn't, and missed 3. With a denser mesh (and a metal one layer thicker) or a wider sheet, the binding per atom of 12 clusters of four against free atoms moved by at most 0.09 eV (2%). Heaped less flat moved by at most 0.11 eV (10% of its mean size), but for one case whose new search missed the lowest heap, by 2.0 eV.", "doubts": ["Some of these results are doubtful; see the notes after them."], "energies_eV": {"heaped less flat, for the whole cluster (positive if flat is lower)": {"r²SCAN+rVV10": -1.57, "PBEsol": -1.35, "rev-vdW-DF2": -1.31, "HSE06+D3(BJ)": -1.36}, "binding per atom, against lone adatoms": {"r²SCAN+rVV10": 1.79, "PBEsol": 1.8, "rev-vdW-DF2": 1.74, "HSE06+D3(BJ)": 1.79}, "binding of the last atom, against a lone adatom": {"r²SCAN+rVV10": 2.95, "PBEsol": 2.83, "rev-vdW-DF2": 2.71}, "binding per atom, against free atoms": {"r²SCAN+rVV10": 2.42, "PBEsol": 2.71, "rev-vdW-DF2": 2.57, "HSE06+D3(BJ)": 2.57, "r²SCAN+rVV10 in VASP": 2.4}, "binding against two clusters, of 2 and 2 atoms": {"r²SCAN+rVV10": 2.96, "PBEsol": 2.65, "rev-vdW-DF2": 2.54, "HSE06+D3(BJ)": 2.81}}, "agreement_on_the_sign": {"heaped less flat, for the whole cluster (positive if flat is lower)": "all 4 methods agree", "binding per atom, against lone adatoms": "all 4 methods agree"}, "changes_of_form": ["In r²SCAN+rVV10 in VASP the flat cluster gave no value."], "structures_in_r²SCAN+rVV10": {"surface_cell_ang": [[14.74, 0.0], [7.37, 12.76]], "flat": {"shape": "planar", "raised_atoms": 0, "distances_between_neighbours_ang": [2.76, 2.76, 2.77, 2.92], "each_atom's_nearest_in_the_slab_ang": ["Se 2.96", "Se 3.53", "Se 2.97", "Se 3.53"], "heights_over_the_clean_slab's_highest_atom_but_H_ang": [2.55, 3.29, 2.56, 3.3], "largest_move_of_a_slab_atom_but_H_ang": 0.06, "bader_charge_e": 0.32, "atoms'_Hirshfeld_moments_muB": [-0.3, 0.3, 0.3, -0.3], "moment_of_the_cell_muB": 0.0, "highest_filled_and_lowest_empty_level_on_the_mesh_from_the_vacuum_eV": [-5.13, -4.71], "binding_within_the_cluster_lifted_off_and_frozen_eV": 7.13, "binding_of_that_frozen_cluster_to_the_slab_eV": 0.96, "distance_to_its_periodic_image_ang": 11.1, "atoms_from_its_middle_ang": ["Sb -0.42 -1.93 -0.37", "Sb 1.84 -0.54 0.37", "Sb -1.88 0.60 -0.37", "Sb 0.46 1.86 0.37"], "nearest_slab_atoms_ang": ["Se -0.66 -0.38 -2.88", "Se 1.24 -3.53 -2.91", "Se -2.43 2.84 -2.91"]}, "heaped": {"shape": "three-dimensional", "raised_atoms": 1, "distances_between_neighbours_ang": [2.82, 2.82, 2.82, 2.84, 2.84, 2.84], "each_atom's_nearest_in_the_slab_ang": ["Se 3.73", "Se 3.73", "Se 3.73", "Se 5.68"], "heights_over_the_clean_slab's_highest_atom_but_H_ang": [3.3, 3.32, 3.32, 5.63], "largest_move_of_a_slab_atom_but_H_ang": 0.04, "bader_charge_e": 0.11, "atoms'_Hirshfeld_moments_muB": [0.0, 0.0, 0.0, 0.0], "moment_of_the_cell_muB": 0.0, "highest_filled_and_lowest_empty_level_on_the_mesh_from_the_vacuum_eV": [-5.72, -4.19], "binding_within_the_cluster_lifted_off_and_frozen_eV": 9.05, "binding_of_that_frozen_cluster_to_the_slab_eV": 0.61, "distance_to_its_periodic_image_ang": 11.9, "atoms_from_its_middle_ang": ["Sb 1.41 0.82 -0.59", "Sb 0.00 -1.63 -0.57", "Sb -1.42 0.81 -0.57", "Sb 0.01 0.01 1.74"], "nearest_slab_atoms_ang": ["Se -0.03 -0.02 -3.93", "Se 1.81 3.18 -3.90", "Se 3.65 -0.02 -3.90", "Se 1.82 -3.20 -3.90", "Se -1.86 3.17 -3.90", "Se -3.71 -0.02 -3.90", "Se -1.87 -3.20 -3.90"]}}, "states_in_HSE06+D3(BJ)": {"flat": {"moment_of_the_cell_muB": 0.0, "highest_filled_and_lowest_empty_level_on_the_mesh_from_the_vacuum_eV": [-5.21, -4.54]}, "heaped": {"moment_of_the_cell_muB": 0.0, "highest_filled_and_lowest_empty_level_on_the_mesh_from_the_vacuum_eV": [-5.92, -4.0]}, "clean slab": {"band_edges_from_the_vacuum_on_a_3x3_mesh_through_Gamma_eV": [-6.08, -4.12]}, "D3's_part_of_heaped_less_flat_which_can_jump_with_coordination_eV": 0.56}, "lone_adatom": {"binding_against_the_free_atom_eV": {"r²SCAN+rVV10": 0.62, "PBEsol": 0.91, "rev-vdW-DF2": 0.83, "HSE06+D3(BJ)": 0.78}, "in_r²SCAN+rVV10": {"each_atom's_nearest_in_the_slab_ang": ["Se 2.93, Se 2.94, Se 2.96"], "heights_over_the_clean_slab's_highest_atom_but_H_ang": [2.13], "largest_move_of_a_slab_atom_but_H_ang": 0.08, "bader_charge_e": 0.33, "atoms'_Hirshfeld_moments_muB": [1.6], "moment_of_the_cell_muB": 3.0, "highest_filled_and_lowest_empty_level_on_the_mesh_from_the_vacuum_eV": [-5.09, -4.76]}}, "free_atom's_unpaired_electrons": {"r²SCAN+rVV10": 3.0, "PBEsol": 3.0, "rev-vdW-DF2": 3.0, "HSE06+D3(BJ)": 3.0, "r²SCAN+rVV10 in VASP": 3.0}, "clean_slab_in_r²SCAN+rVV10": {"band_edges_from_the_vacuum_on_a_3x3_mesh_through_Gamma_eV": [-5.95, -4.36]}, "other_runs": "Those of the lone adatom, the clean slab and the other references are in this pair's record of two atoms, and each smaller cluster's in its own.", "notes_on_the_results": {"doubts": ["The lone adatom is only metastable. A separate search found one that stretches or opens a bond of the surface, and is more strongly bound by 0.61 eV in PBEsol (40% of its binding), 0.52 eV in rev-vdW-DF2 (39% of its binding) and 0.44 eV in r²SCAN+rVV10 (42% of its binding)."]}, "run_times": ["relaxations with a learned potential, and not DFT, 5 runs (52 atoms): 1 to 15 s each on one shared H100.", "search for a cluster's structures on the learned potential PET-MAD-S v1.6.0 (52 atoms): 140 s on 8 vCPUs (Intel Xeon).", "search for a cluster's structures on the learned potential PET-OMat-S v1.0.0 (52 atoms): 135 s on 8 vCPUs (Intel Xeon).", "r²SCAN+rVV10 points of a first look at a cluster, in our DFT code, 7 runs (52 atoms): 11 to 17 s each on one H100.", "r²SCAN+rVV10 points of a first look at a cluster (first steps chosen on PET-MAD-S v1.6.0, corrected to them), in our DFT code, 4 runs (52 atoms): 17 to 27 s each on one H100.", "r²SCAN+rVV10 points of a first look at a cluster (first steps chosen on PET-OMat-S v1.0.0, corrected to them), in our DFT code, 4 runs (52 atoms): 17 to 20 s each on one H100.", "r²SCAN+rVV10 points that relax a cluster (first steps chosen on PET-MAD-S v1.6.0, corrected to them), in our DFT code (52 atoms): 39 s on one H100.", "r²SCAN+rVV10 points that relax a cluster, in our DFT code, 4 runs (52 atoms): 8 to 33 s each on one H100.", "r²SCAN+rVV10 points that relax a cluster, with the search for lower states, in our DFT code, 3 runs (52 atoms): 31 to 56 s each on one H100.", "PBEsol points that relax a cluster, with the search for lower states, in our DFT code, 2 runs (52 atoms): 25 to 31 s each on one H100.", "rev-vdW-DF2 points that relax a cluster, with the search for lower states, in our DFT code, 2 runs (52 atoms): 19 to 24 s each on one H100.", "HSE06+D3(BJ) single point of a cluster on its slab, with the search for lower states, in our DFT code, 2 runs (52 atoms): 46 to 93 s each on one H100.", "r²SCAN+rVV10 single points of a cluster lifted off its slab, with the search for lower states, in our DFT code, 2 runs (4 atoms): 10 to 11 s each on one H100."]}